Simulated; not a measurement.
{"formula": "KGdO2", "space_group": "P6_3/mmc", "property": "band gap", "method": {"name": "HSE06, without phonons or spin–orbit coupling", "program": "dft", "known_error": "In our tests on crystals other than halides to which it gave 4 to 6 eV, HSE06 missed 14 measured band gaps by 0.4 eV on average, nearly always too narrow, and 28 edges of absorption by as much, either way."}, "notes": ["Whether the gap is direct is judged in the zone of the magnetic cell, which is twice as large as the crystal's primitive cell and folds its bands.", "HSE06 with spin–orbit coupling isn't set up here for magnets.", "The remaining notes are on the crystal's structure and ground state.", "r²SCAN can choose the wrong magnetic order, or give one to a crystal that really has none."], "structure": {"cell": {"a": 3.511, "c": 12.467}, "sites": [["K", "2c", "1/3", "2/3", 0.25], ["Gd", "2a", 0, 0, 0], ["O", "4f", "1/3", "2/3", 0.5943]], "relaxed_in": "r²SCAN", "starting_structure": "a guess, made by putting other elements into another crystal's structure, and relaxing or resizing it with learned potentials"}, "values": {"band_gap_eV": 5.41, "gap_type": "direct", "least_direct_gap_eV": 5.41, "band_gap_with_spin_orbit_eV": null}, "ground_state": {"method": "r²SCAN", "program": "dft", "energy_above_hull_meV_per_atom": 0, "band_gap_eV": 4.28, "magnetic_order": "antiferromagnetic"}, "run_times": {"this_property": ["HSE06 single point with band energies (16 atoms, 30 k-points, bands at 6 k-points, spin-polarised): 73 s on 16 vCPUs (Intel Xeon)."]}}